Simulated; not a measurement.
{"formula": "YScBr6", "space_group": "C2", "property": "orbital make-up of the electronic states", "method": {"name": "r²SCAN+rVV10, with Löwdin's projections of the states", "program": "our DFT code", "known_error": "In our tests on 61 crystals, our DFT code and VASP agreed within 0.05 eV on a centre and 1 point on a share nine times in ten, but another choice of orbitals often changes a share by 10 to 60% of itself, and typically moves a centre by 0.1 eV, or by 0.3 for an early metal's d and 0.7 for a metal's p."}, "notes": ["Our DFT code projects the states on free atoms' orbitals, made orthogonal by Löwdin's method, and our own script averages over energy, so counts and shares are approximate.", "A shell's centre is the mean energy of the middle 80% of its filled states, over all its element's atoms, and its marks are the means around their 10% and 90% points. Its count includes its share of the bonds, so a formally empty shell has one too.", "Energies are from the valence-band top, and states are counted down to −17 eV. A shell may have gaps between its marks, so its centre is a mean and needn't be a level. Weight in a distant band can pull a mark far out, and the centre too.", "The shares of the highest filled and the lowest empty state are means over any states that are degenerate with them. Those within 0.3 eV can differ, since a flatter band nearby can outweigh that state.", "The rest of the states lies in shells that aren't named, such as most elements' outer s, or in no orbital, as between the atoms. Most metals' empty p shells aren't projected on, so their neighbours' counts and shares take in part of that weight.", "The d shells of Y and Sc are wide enough to take in part of the neighbours' states, so their weight in the filled states can be too high.", "These states are calculated without spin–orbit coupling, which would split Br 4p.", "The remaining notes are on the crystal's structure and ground state.", "The gap of a halide in r²SCAN+rVV10 is typically 25 to 35% too narrow, by our tests."], "values": {"filled_shells": {"Y 4d": {"electrons_per_atom": 1.7, "centre_eV": null, "lower_mark_eV": null, "upper_mark_eV": -0.8}, "Sc 3d": {"electrons_per_atom": 1.5, "centre_eV": null, "lower_mark_eV": null, "upper_mark_eV": -1.0}, "Br 4p": {"electrons_per_atom": 5.4, "centre_eV": -1.4, "lower_mark_eV": -2.6, "upper_mark_eV": -0.3}}, "shares_within_0.3_eV_of_the_valence_band_top_percent": {"Br 4p": 97, "Y 4d": 1, "Sc 3d": 1, "the rest": 1}, "shares_within_0.3_eV_of_the_conduction_band_bottom_percent": {"Sc 3d": 80, "Br 4p": 9, "Y 4d": 8, "the rest": 3}, "shares_of_the_highest_filled_state_percent": {"Br 4p": 99, "the rest": 1}, "shares_of_the_lowest_empty_state_percent": {"Sc 3d": 72, "Y 4d": 14, "Br 4p": 10, "the rest": 4}}, "structure": {"cell": {"a": 6.873, "b": 11.89, "c": 6.714, "beta": 109.85}, "sites": [["Y", "2a", 0, 0, 0], ["Sc", "2a", 0, 0.3327, 0], ["Br", "4c", 0.23, 0.1739, 0.249], ["Br", "4c", 0.2343, 0.3363, 0.7577], ["Br", "4c", 0.2439, 0.488, 0.2451]], "relaxed_in": "r²SCAN+rVV10", "starting_structure": "a guess, made by putting other elements into another crystal's structure, and relaxing or resizing it with learned potentials"}, "ground_state": {"method": "r²SCAN+rVV10", "program": "our DFT code", "energy_above_hull_meV_per_atom": 4, "magnetic_order": "none"}, "notes_on_the_results": {"notes": ["Part of Y 4d lies far down, among the s bands, which pull its lower mark down to −13.0 eV, and can pull its centre too, which comes out at −2.93 eV, so neither is given as a value.", "Part of Sc 3d lies far down, among the s bands, which pull its lower mark down to −8.5 eV, and can pull its centre too, which comes out at −1.96 eV, so neither is given as a value."]}, "run_times": {"this_property": ["Our DFT code, r²SCAN+rVV10 single point with density of states (8 atoms, 100 k-points, 900-point k-mesh for the density of states): 47 s on 16 vCPUs (Intel Xeon)."]}}